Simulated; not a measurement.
{"formula": "FrPH", "space_group": "P1", "property": "relaxed structure and formation energy", "method": {"name": "r²SCAN+rVV10", "program": "dft", "known_error": "On compounds with a large volume per atom in our tests, it missed measured formation enthalpies by 0.06 eV per atom and volumes by 1.7% on average."}, "notes": ["The values with spin–orbit coupling rest on a further run, with no atom moved. All the others leave it out.", "The hull is built from a list of measured and predicted phases of these elements, in the same method. Most of those were relaxed by a learned potential and then loosely by DFT, which in a few left the potential's cell as it was.", "The formation energy leaves out zero-point energy, which matters with so much hydrogen.", "A label such as Fr1 counts that element's sites, in the structure's order.", "Our list of phases has no other structure of this formula, so none was compared.", "Nearly all the compounds of Fr from which the hull is built are copies of like elements' compounds, so a missing competing phase is likelier than usual.", "Francium has no stable isotope, so this crystal is radioactive.", "The gap in r²SCAN+rVV10 is typically 20 to 30% too narrow, by our tests."], "structure": {"cell": {"a": 5.513, "b": 6.369, "c": 6.73, "alpha": 87.46, "beta": 65.24, "gamma": 67.85}, "sites": [["Fr", "1a", 0, 0, 0], ["Fr", "1a", 0.0624, 0.4588, 0.4718], ["P", "1a", 0.3965, 0.3753, 0.8514], ["P", "1a", 0.687, 0.0643, 0.6173], ["H", "1a", 0.4135, 0.5522, 0.71], ["H", "1a", 0.5027, 0.0117, 0.5408]], "relaxed_in": "r²SCAN+rVV10", "before_relaxation": {"source": "a guess, made by putting other elements into another crystal's structure, with its cell estimated from like compounds, by learned potentials and a fit to DFT's volumes", "space_group": "P1", "cell": {"a": 5.651, "b": 6.655, "c": 6.748, "alpha": 89.13, "beta": 65.67, "gamma": 68.39}, "sites": [["Fr", "1a", 0, 0, 0], ["Fr", "1a", 0.0353, 0.4559, 0.5177], ["P", "1a", 0.3896, 0.3548, 0.8874], ["P", "1a", 0.6714, 0.0693, 0.6207], ["H", "1a", 0.4039, 0.5401, 0.7658], ["H", "1a", 0.483, 0.026, 0.5409]]}}, "values": {"formation_energy_eV_per_atom": -0.394, "energy_above_hull_meV_per_atom": 4, "band_gap_eV": 1.83, "gap_is_direct": false, "least_direct_gap_eV": 1.98, "density_g_per_cm3": 4.3, "volume_Å3_per_atom": 32.82, "magnetic_order": "none", "formation_energy_with_spin_orbit_eV_per_atom": -0.397, "band_gap_with_spin_orbit_eV": 1.81, "least_direct_gap_with_spin_orbit_eV": 1.97, "dimensions_of_bonding": 3, "is_polar": true, "nearest_neighbours_Å": {"P–H": 1.45, "Fr–H": 3.0}, "neighbours": {"Fr1": "3 H (1 at 3.00, 1 at 3.19 and 1 at 3.50 Å) and 6 P at 3.59 to 3.79 Å", "Fr2": "4 H (3 at 3.07 to 3.20 and 1 at 3.59 Å) and 5 P at 3.57 to 3.76 Å [1 more P at 3.90 Å]", "P1": "1 H at 1.45 Å, 1 P at 2.18 Å and 6 Fr at 3.64 to 3.79 Å", "P2": "1 H at 1.46 Å, 1 P at 2.18 Å and 5 Fr at 3.57 to 3.75 Å", "H1": "1 P at 1.45 Å and 3 Fr (1 at 3.00, 1 at 3.07 and 1 at 3.20 Å)", "H2": "1 P at 1.46 Å and 4 Fr at 3.14 to 3.59 Å"}, "lowest_mixture_of_other_formulas": [{"formula": "FrPH2", "space_group": "Pmmn", "share_of_atoms": 0.533, "formation_energy_eV_per_atom": -0.337, "structure_is_by_analogy": true}, {"formula": "Fr2P3", "space_group": "Fmmm", "share_of_atoms": 0.333, "formation_energy_eV_per_atom": -0.564, "structure_is_by_analogy": true}, {"formula": "FrH", "space_group": "Fm-3m", "share_of_atoms": 0.133, "formation_energy_eV_per_atom": -0.226, "structure_is_by_analogy": true}], "energy_above_that_mixture_meV_per_atom": 4}, "notes_on_the_results": {"notes": ["DFT reaches this structure both by itself and after a learned potential has taken the relaxation's first steps. No distortion of lower symmetry was looked for, except any that an order of spins or orbitals brings, so the crystal may be unstable against one.", "The formation energy is relative to bcc Fr (a calculated form, as the solid has never been made), black P (measured enthalpies usually start from red P or else from white P, which lies higher) and H₂ molecules.", "No moments survive from a start with parallel spins.", "The band gap is indirect, from the zone-boundary point k = (0, 0.5, −0.5) to a point near k = (0, 0.19, 0.14). The least direct gap lies at a point near k = (0.02, 0.22, 0.13). Here k is in the reciprocal axes of the conventional cell."]}, "run_times": {"relaxation_and_ground_state": ["The learned potential PET-MAD, first guess at the structure, which DFT may not use (6 atoms): 13 s on 4 vCPUs (AMD EPYC).", "r²SCAN+rVV10 single point, 3 runs (6 atoms): from 15 s (36 k-points) to 90 s (48 k-points, spin-polarised) on 4 vCPUs, summing to 2.5 min.", "r²SCAN+rVV10 single point (6 atoms, 210 k-points): 14 s on 16 vCPUs (Intel Xeon).", "r²SCAN+rVV10 relaxation (6 atoms, 48 k-points, 19 steps): 2.0 min on 16 vCPUs (Intel Xeon).", "r²SCAN+rVV10 relaxation (6 atoms, 36 k-points, 7 steps): 85 s on 4 vCPUs (AMD EPYC).", "r²SCAN+rVV10 single point with band energies (6 atoms, 48 k-points, bands at 179 k-points): 21 s on 16 vCPUs (Intel Xeon).", "r²SCAN+rVV10 single point with band energies, 2 runs (6 atoms, 48 k-points): 19 s (bands at 60 k-points) and 33 s (bands at 15 k-points) on 4 vCPUs.", "r²SCAN+rVV10+SOC single point with band energies (6 atoms, 36 k-points, bands at 14 k-points): 29 s on 16 vCPUs (Intel Xeon).", "Together these used 69 vCPU-minutes."]}}